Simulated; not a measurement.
{"formula": "K2LaAtO6", "space_group": "Fm-3m", "property": "Bader charges", "method": {"name": "r²SCAN, with Bader's analysis of the density", "program": "our DFT code", "known_error": "In our tests on over 100 crystals, our DFT code's and VASP's mean charges of an element differed by 0.01 e in the median, and by about 0.3 e at most, in perchlorates, where our DFT code's match a calculation with all the electrons."}, "notes": ["A Bader charge is not an oxidation state: in a salt it's usually smaller, and in an alloy it also counts how the atoms share the space.", "Our own script averages the atoms' charges, and gives any maximum of the density on a bond between two like atoms of a non-metal or metalloid to those atoms.", "The values leave out spin–orbit coupling.", "The remaining notes are on the crystal's structure and ground state.", "Nearly all the compounds of At from which the hull is built are copies of like elements' compounds, so a missing competing phase is likelier than usual.", "Spin–orbit coupling, left out unless a result names it, is strong in At. In our r²SCAN tests it raised four astatides' formation energies by 0.2 eV per At atom, lowered KAtF₄'s by as much, and narrowed the astatides' gaps by up to 0.9 eV.", "The gap in r²SCAN is typically 20 to 30% too narrow, by our tests."], "structure": {"cell": {"a": 8.691}, "sites": [["K", "8c", 0.25, 0.25, 0.25], ["La", "4a", 0, 0, 0], ["At", "4b", 0.5, 0.5, 0.5], ["O", "24e", 0.2708, 0, 0]], "relaxed_in": "r²SCAN", "starting_structure": "a guess, made by putting other elements into another crystal's structure, with its cell estimated from like compounds, by learned potentials and a fit to DFT's volumes"}, "values": {"mean_charges_e": {"K": 0.86, "La": 2.2, "At": 3.35, "O": -1.21}, "mean_basin_volumes_Å3": {"K": 19.1, "La": 18.2, "At": 11.1, "O": 16.1}}, "ground_state": {"method": "r²SCAN", "program": "our DFT code", "energy_above_hull_meV_per_atom": 0, "magnetic_order": "none"}, "run_times": {"this_property": ["Our DFT code, r²SCAN single point with Bader charges (10 atoms, 6×6×6 k-mesh): 16 s on 4 vCPUs (Intel Xeon)."]}}